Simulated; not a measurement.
{"material": "amorphous Ge₁₉Si₁₅Se₆₆", "family": "chalcogenide glasses", "design": {"Ge": 19, "As": 0, "Sb": 0, "Si": 15, "Ga": 0, "chalcogens": {"Se": 100}}, "nominal_atomic_percent": {"Ge": 19, "Si": 15, "Se": 66.0}, "method": "One small cell of this glass, which a learned potential quenched from the melt. r²SCAN-D3 in the DFT code relaxed the atoms without spin, in a cell whose volume the potential had set, and HSE06 was run on the result. A gap lies between a cell's highest filled and lowest empty levels at Γ. The gap without tail states leaves about four orbitals per hundred atoms out of each band. The formation energy is from the elements' crystals, with no correction. The quench is many orders of magnitude faster than any real melt's, and the glass has no hydrogen or pores, so a deposited film may be denser or lighter. This composition may crystallise or unmix when it is really melted. In tests r²SCAN-D3 lowered the potential's resting cells by 20 to 75 meV/atom, so the potential's structures are approximate.", "check_against_measurements": "None of these values has been checked against measurements.", "atoms_in_the_cell": {"Ge": 15, "Se": 53, "Si": 12}, "shows_crystalline_order": false, "formation_energy_ev_per_atom": -0.269, "r2scan_gap_ev": 0.054, "r2scan_gap_without_tail_states_ev": 1.82, "hse06_gap_ev": 0.1, "hse06_gap_without_tail_states_ev": 2.31, "relaxation": {"converged": true, "steps": 12, "energy_change_ev": -1.028, "largest_force_left_ev_per_angstrom": 0.023}, "structure_from_the_learned_potential": {"cubic_cell_side_angstrom": 13.8, "positions_angstrom": {"Ge": [[8.589, 8.65, 10.799], [3.786, 10.704, 2.628], [2.91, 8.508, 10.837], [1.68, 12.83, 3.558], [0.907, 9.629, 8.483], [12.226, 10.31, 11.645], [13.568, 2.345, 2.261], [1.203, 4.518, 6.627], [9.846, 6.233, 6.314], [3.819, 6.195, 0.377], [8.977, 2.271, 0.292], [0.6, 1.469, 5.116], [11.206, 10.095, 7.727], [9.875, 9.232, 4.217], [12.483, 8.388, 6.278]], "Se": [[0.59, 7.968, 10.1], [10.463, 11.54, 4.76], [3.798, 2.207, 9.828], [12.79, 3.038, 4.413], [1.252, 13.279, 10.459], [0.096, 4.275, 0.913], [8.749, 6.497, 11.75], [5.636, 6.715, 9.747], [6.778, 10.949, 4.409], [11.975, 8.223, 3.935], [8.863, 8.414, 6.238], [2.37, 7.628, 1.624], [3.635, 12.058, 4.602], [8.422, 4.63, 0.865], [2.297, 10.293, 12.452], [11.15, 9.314, 13.649], [9.754, 5.405, 4.081], [12.017, 0.75, 1.42], [5.845, 6.418, 5.586], [8.057, 11.468, 7.766], [8.534, 4.919, 7.785], [2.983, 5.516, 8.062], [7.279, 0.983, 9.497], [1.661, 11.375, 1.722], [0.411, 2.889, 11.135], [6.675, 1.561, 0.869], [10.707, 12.273, 11.743], [10.116, 1.698, 2.434], [12.027, 6.223, 7.207], [1.702, 2.062, 7.052], [3.195, 10.42, 8.939], [7.945, 0.484, 5.676], [5.939, 4.016, 12.017], [4.874, 12.725, 11.437], [8.481, 8.685, 2.31], [3.923, 8.385, 3.221], [4.768, 13.239, 7.575], [4.666, 4.491, 1.802], [5.386, 3.08, 6.644], [5.57, 11.108, 1.045], [1.989, 1.412, 3.002], [2.766, 1.714, 13.413], [9.056, 12.195, 1.331], [13.66, 13.012, 5.032], [6.913, 8.614, 9.114], [2.638, 4.8, 4.615], [1.04, 8.739, 6.301], [13.145, 11.398, 8.535], [8.268, 3.598, 4.436], [2.53, 5.483, 12.304], [7.723, 10.23, 12.365], [10.838, 8.796, 9.927], [5.634, 7.569, 13.434]], "Si": [[2.897, 11.742, 10.843], [5.084, 0.339, 9.651], [9.676, 10.973, 13.268], [4.189, 4.985, 6.235], [7.036, 13.508, 7.635], [1.475, 3.576, 13.029], [7.507, 10.75, 2.236], [6.503, 6.205, 11.826], [7.031, 4.544, 6.126], [8.406, 12.048, 5.569], [6.385, 3.764, 0.454], [2.161, 1.438, 11.222]]}}, "structure_relaxed_by_dft": {"cubic_cell_side_angstrom": 13.8, "positions_angstrom": {"Ge": [[8.607, 8.646, 10.705], [3.609, 10.674, 2.589], [2.888, 8.421, 10.659], [1.656, 12.862, 3.58], [0.742, 9.736, 8.481], [12.251, 10.513, 11.814], [13.677, 2.285, 2.223], [1.024, 4.688, 6.61], [9.946, 6.105, 6.228], [4.09, 6.188, 0.433], [9.283, 2.178, 13.626], [0.408, 1.521, 5.234], [11.095, 10.118, 7.728], [9.77, 9.068, 4.172], [12.462, 8.459, 6.249]], "Se": [[0.498, 7.95, 9.953], [10.34, 11.38, 4.619], [3.687, 2.17, 9.838], [12.601, 2.937, 4.251], [1.101, 13.276, 10.905], [0.43, 4.344, 1.185], [8.888, 6.593, 11.823], [5.858, 6.429, 9.679], [6.701, 10.878, 4.503], [11.951, 8.205, 3.894], [8.858, 8.248, 6.224], [2.424, 7.492, 1.532], [3.712, 12.145, 4.464], [8.809, 4.552, 0.706], [2.414, 10.135, 12.495], [11.065, 9.3, 13.66], [9.813, 5.377, 3.96], [12.469, 0.624, 1.052], [5.682, 6.561, 5.782], [8.13, 11.428, 7.812], [8.58, 4.865, 7.677], [2.807, 5.494, 8.098], [7.281, 0.95, 9.613], [1.576, 11.546, 1.624], [0.451, 2.984, 11.304], [6.997, 1.518, 0.776], [10.8, 12.516, 12.141], [10.422, 1.374, 1.909], [12.166, 6.243, 7.144], [1.144, 2.257, 7.269], [2.994, 10.54, 8.959], [8.099, 0.436, 5.783], [6.152, 3.955, 12.045], [4.814, 12.681, 11.4], [8.341, 8.525, 2.326], [3.366, 8.461, 3.435], [4.851, 13.26, 7.59], [5.01, 4.515, 1.816], [5.362, 3.15, 6.491], [5.41, 10.85, 1.046], [2.015, 1.482, 3.296], [2.889, 1.791, 13.522], [8.735, 12.12, 1.336], [13.744, 12.996, 5.205], [6.774, 8.537, 9.153], [2.464, 4.83, 4.619], [0.967, 9.0, 6.223], [12.964, 11.49, 8.567], [8.007, 3.856, 4.197], [2.677, 5.525, 12.407], [7.775, 10.384, 12.081], [10.865, 8.957, 9.934], [5.74, 7.6, 13.313]], "Si": [[2.781, 11.723, 10.994], [5.054, 0.368, 9.676], [9.629, 10.989, 13.306], [4.032, 5.042, 6.246], [7.112, 13.499, 7.722], [1.603, 3.656, 13.165], [7.332, 10.595, 2.281], [6.657, 6.139, 11.801], [6.967, 4.683, 6.046], [8.379, 11.974, 5.581], [6.732, 3.716, 0.475], [2.148, 1.449, 11.371]]}}, "run_times": ["a learned potential's quench at 0.5 K/ps in LAMMPS, 4 melts to a run, 4 runs (400 atoms): 5,430 to 5,755 s each on 4 vCPUs (AMD EPYC).", "a learned potential's quench of 6 small cells in LAMMPS (80 atoms): 171 s on 4 vCPUs (AMD EPYC).", "r²SCAN-D3 relaxation, 6 runs (79 to 80 atoms): 98 to 399 s each on 16 vCPUs (AMD EPYC, Intel Xeon).", "r²SCAN-D3 single point, 6 runs (79 to 80 atoms): 11 to 28 s each on 16 vCPUs (Intel Xeon).", "HSE06 single point, 5 runs (79 to 80 atoms): 34 to 111 s each on 16 vCPUs (AMD EPYC, Intel Xeon).", "HSE06 single point (80 atoms): 525 s on 16 vCPUs (Intel Xeon)."]}